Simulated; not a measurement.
{"formula": "LiHfAu", "space_group": "P4/nmm", "property": "Bader charges", "method": {"name": "r²SCAN, with Bader's analysis of the density", "program": "our DFT code", "known_error": "In our tests on over 100 crystals, our DFT code's and VASP's mean charges of an element differed by 0.01 e in the median, and by about 0.3 e at most, in perchlorates, where our DFT code's match a calculation with all the electrons."}, "notes": ["A Bader charge is not an oxidation state: in a salt it's usually smaller, and in an alloy it also counts how the atoms share the space.", "Our own script averages the atoms' charges, and gives any maximum of the density on a bond between two like atoms of a non-metal or metalloid to those atoms.", "Electrons between the atoms, as in an electride, count as an atom's unless the density has a maximum there.", "The values leave out spin–orbit coupling."], "caution": "Some of these results are doubtful; see the notes after them.", "structure": {"origin_choice": 2, "cell": {"a": 3.333, "c": 9.563}, "sites": [["Li", "2c", 0.25, 0.25, 0.0718], ["Hf", "2c", 0.25, 0.25, 0.397], ["Au", "2c", 0.25, 0.25, 0.774]], "relaxed_in": "r²SCAN", "starting_structure": "a guess, made by putting other elements into another crystal's structure, and relaxing or resizing it with learned potentials"}, "values": {"mean_charges_e": {"Li": 0.85, "Hf": null, "Au": -1.72}, "mean_basin_volumes_Å3": {"Li": 3.7, "Hf": 16.9, "Au": 32.0}, "electrons_outside_the_atoms_per_formula_unit": null}, "ground_state": {"method": "r²SCAN", "program": "our DFT code", "energy_above_hull_meV_per_atom": 0, "magnetic_order": "none"}, "notes_on_the_results": {"notes": ["The density has maxima away from the nuclei, whose 0.11 electrons per formula unit belong to no atom.", "Some are so faint that a small change of the density could remove them. Hf has +0.98 e with them and about +0.87 without, so its charge is not settled."]}, "run_times": {"this_property": ["Our DFT code, r²SCAN single point with Bader charges (6 atoms, 864 k-points): 36 s on 4 vCPUs (Intel Xeon)."]}}